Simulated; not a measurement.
{"formula": "SiS2", "space_group": "P2_1/c", "property": "band gap", "method": {"name": "HSE06, without phonons or spin–orbit coupling, but for the values that name the coupling", "program": "dft", "known_error": "In our tests on crystals other than halides to which it gave 4 to 6 eV, HSE06 missed 14 measured band gaps by 0.4 eV on average, nearly always too narrow, and 28 edges of absorption by as much, either way."}, "notes": ["HSE06's band edges were sought on its k-mesh, at points where the ground state's bands lie at or near their edges, and where its own levels pointed to a narrower gap. So a place that symmetry doesn't fix is usually taken from those bands, and is only rough.", "Coordinates of k are in the reciprocal axes of the conventional cell.", "The remaining notes are on the crystal's structure and ground state.", "A crystal with this formula and space group has been made, but this one began from another, predicted structure, and needn't have the same arrangement of atoms."], "values": {"band_gap_eV": 4.12, "gap_type": "direct", "valence_top_at": "near k = (0, 0, 0.33)", "conduction_bottom_at": "near k = (0, 0, 0.33)", "least_direct_gap_eV": 4.12, "band_gap_with_spin_orbit_eV": 4.12}, "structure": {"cell": {"a": 6.526, "b": 15.585, "c": 11.505, "beta": 90.95}, "sites": [["Si", "4e", 0.1611, 0.1574, 0.2836], ["Si", "4e", 0.1665, 0.5064, 0.2888], ["Si", "4e", 0.3351, 0.1485, 0.7246], ["Si", "4e", 0.3371, 0.6959, 0.219], ["S", "4e", 0.0869, 0.6765, 0.1001], ["S", "4e", 0.1551, 0.032, 0.2091], ["S", "4e", 0.1663, 0.2479, 0.1458], ["S", "4e", 0.223, 0.1064, 0.8891], ["S", "4e", 0.2808, 0.0353, 0.6247], ["S", "4e", 0.3306, 0.6124, 0.3655], ["S", "4e", 0.3439, 0.6752, 0.7807], ["S", "4e", 0.4182, 0.1716, 0.3984]], "relaxed_in": "r²SCAN+rVV10", "starting_structure": "a guess, made by putting other elements into another crystal's structure, and relaxing or resizing it with learned potentials"}, "ground_state": {"method": "r²SCAN+rVV10", "program": "dft", "energy_above_hull_meV_per_atom": 0, "band_gap_eV": 3.44, "magnetic_order": "none"}, "notes_on_the_results": {"notes": ["The conduction bands are as low at Γ, to within 0.01 eV.", "Spin–orbit coupling doesn't change the gap in r²SCAN on this structure, and so is taken not to change HSE06's."]}, "run_times": {"this_property": ["HSE06 single point with band energies (48 atoms, 4 k-points, bands at 7 k-points): 32 s on 32 vCPUs (AMD EPYC).", "r²SCAN single point, 2 runs (48 atoms): 8 s (8 k-points) and 15 s (36 k-points) on 16 vCPUs (AMD EPYC).", "r²SCAN single point with band energies, 2 runs (48 atoms, 8 k-points): 18 s (bands at 17 k-points) and 28 s (bands at 35 k-points) on 16 vCPUs (AMD EPYC).", "r²SCAN+SOC single point with band energies (48 atoms, 8 k-points, with a search for the band edges over many further k-points): 40 s on 16 vCPUs (AMD EPYC).", "Together these used 46 vCPU-minutes.", "Of these, the runs added for a study of the band edges with spin–orbit coupling (methods run: r²SCAN, r²SCAN+SOC) used 29 vCPU-minutes.", "A calculation may also rest on runs that weren't added for it."]}}